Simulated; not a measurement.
{"formula": "Rb2EuP4O12", "space_group": "I-4", "property": "effective masses", "method": {"name": "r²SCAN without spin–orbit coupling or phonons, as the bare bands' conductivity masses, averaged over each edge's carriers at 300 K", "program": "The DFT code and BoltzTraP2 26.3.1", "known_error": "We have no test on magnets or on bands as narrow as its holes', whose masses depend strongly on the functional, and whose real carriers often hop as small polarons."}, "notes": ["A carrier's mass is the harmonic mean over directions.", "The distance to the next band is the least at one k-point, among the states within 0.1 eV of the edge.", "A density-of-states mass is that of one band with both spins which would hold as many carriers.", "Spin–orbit coupling on its heavy atoms can change the masses markedly.", "The moments are held in their order, which a real crystal may have lost at 300 K. Another order, even of nearly the same energy, can halve or double a heavy mass.", "Values are capped at 50 mₑ. A heavier mass is only rough, and the interpolation's noise can make it far too light.", "r²SCAN puts europium's filled 4f states too high, so the holes here may be theirs where a real crystal's aren't.", "The remaining notes are on the crystal's structure and ground state.", "r²SCAN can make the volume of a compound of divalent Eu 5% too small.", "r²SCAN puts europium's filled 4f states too high, so the real gap may be much wider than r²SCAN's.", "r²SCAN can choose the wrong magnetic order, or give one to a crystal that really has none."], "caution": "Some of these results are doubtful; see the notes after them.", "values": {"electron_mass_mₑ": 0.52, "electron_masses_by_direction_mₑ": {"in the ab plane": 0.51, "along c": 0.54}, "electron_density_of_states_mass_mₑ": 0.34, "effective_density_of_conduction_states_at_300_K_per_cm3": 5.1e+18, "conduction_bottom_at": "Γ", "distance_to_the_next_conduction_band_of_its_spin_eV": 1.36, "distance_to_the_conduction_bottom_of_the_other_spin_eV": 0.06, "hole_mass_mₑ": "over 50", "hole_masses_by_direction_mₑ": {"in the ab plane": "over 50", "along c": "over 50"}, "hole_density_of_states_mass_mₑ": 30, "effective_density_of_valence_states_at_300_K_per_cm3": 4.1e+21, "valence_top_at": "Γ", "distance_to_the_next_valence_band_of_its_spin_eV": 0.02, "distance_to_the_valence_top_of_the_other_spin_eV": "over 3"}, "structure": {"cell": {"a": 7.593, "c": 10.288}, "sites": [["Rb", "4e", 0, 0, 0.1729], ["Eu", "2c", 0, 0.5, 0.25], ["P", "8g", 0.158, 0.2135, 0.5306], ["O", "8g", 0.0488, 0.8096, 0.5662], ["O", "8g", 0.1237, 0.6861, 0.0462], ["O", "8g", 0.1853, 0.7474, 0.3442]], "relaxed_in": "r²SCAN", "starting_structure": "a guess, made by putting other elements into another crystal's structure, and relaxing or resizing it with learned potentials"}, "ground_state": {"method": "r²SCAN", "program": "dft", "energy_above_hull_meV_per_atom": 5, "magnetic_order": "ferromagnetic", "kind_of_order_is_decided_in_this_method": false}, "notes_on_the_results": {"notes": ["Holes, whose edge lies at Γ: 810 mₑ in the ab plane and 480 along c, with a harmonic mean of 660. Their density-of-states mass, that of one band with both spins which would hold as many carriers as all their valleys do, is 29.8 mₑ. At the edge's own wavevector, the next band of its spin lies 0.04 eV lower. Among the states within 0.1 eV of the edge, that vertical distance falls to about 0.02 eV. The other spin's edge lies about 5.71 eV lower.", "The gap of these bands, 0.75 eV, is well under HSE06's, 2.89, so their edges may be other states than the real ones, or have other shapes.", "The remaining notes are on the crystal's structure and ground state.", "The magnetic order is undecided, since the lowest states are too close to rank with confidence. The spins lie 7.4 Å or more apart and hardly couple, so they would be paramagnetic at all but the lowest temperatures."]}, "run_times": {"this_property": ["r²SCAN single point with band energies, 5 runs (19 atoms, 128 k-points, spin-polarised): from 19 s (bands at 62 k-points) to 2.2 min (bands at 320 k-points) on 16 vCPUs, summing to 5.2 min.", "BoltzTraP2, band interpolation and Boltzmann transport (19 atoms, 9 bands, 141 irreducible k-points): 6 s on 4 vCPUs (AMD EPYC).", "Together these used 84 vCPU-minutes."]}}